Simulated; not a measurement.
{"formula": "Mg3ZrNi4", "space_group": "P4/mmm", "property": "plasma frequency and Fermi velocity", "method": {"name": "r²SCAN", "program": "The DFT code and BoltzTraP2 26.3.1", "known_error": "In our tests on 28 metals, its plasma frequencies missed the measured ones by 13% in the median and were mostly too high, most of all in the magnets Fe and FeSn, at 1.7 and 2.6 times the measured."}, "notes": ["BoltzTraP2 interpolated the bands from 1518 irreducible k-points. The sums over the Fermi surface are at 300 K, without spin–orbit coupling. The plasma frequency is Drude's, unscreened. All electrons are taken to have one mean free path λ, which isn't calculated. Correlations that make electrons heavier are left out.", "These are the figures of the magnetic order that is given, and can change much with that order."], "caution": "The crystal's structure or ground state is in some doubt; see the notes after the results.", "structure": {"cell": {"a": 3.113, "c": 12.105}, "sites": [["Mg", "1a", 0, 0, 0], ["Mg", "2g", 0, 0, 0.2429], ["Zr", "1b", 0, 0, 0.5], ["Ni", "2h", 0.5, 0.5, 0.1208], ["Ni", "2h", 0.5, 0.5, 0.3752]], "relaxed_in": "r²SCAN", "starting_structure": "a guess, made by putting other elements into a known structure and scaling its cell"}, "values": {"plasma_frequency_eV": 3.72, "rms_fermi_velocity_1e5_m_per_s": 4.27, "resistivity_times_mean_free_path_1e-16_ohm_m2": 16.2, "lowest_plasma_frequency_eV": 2.39, "highest_plasma_frequency_eV": 4.23, "resistivity_times_mean_free_path_along_best_axis_1e-16_ohm_m2": 12.8, "resistivity_times_mean_free_path_along_worst_axis_1e-16_ohm_m2": 34.8}, "ground_state": {"method": "r²SCAN", "program": "dft", "energy_above_hull_meV_per_atom": 130, "magnetic_order": "antiferromagnetic", "kind_of_order_is_decided_in_this_method": false}, "notes_on_the_results": {"notes": ["The plasma frequency is 4.23 eV in the ab plane and 2.39 along c, with a root mean square of 3.72. On their own k-mesh, these sums have 0.43 states per eV and atom at the Fermi level.", "The resistivity times λ is 12.8 × 10⁻¹⁶ Ω m² in the ab plane and 34.8 along c, with a harmonic mean of 16.2.", "The remaining notes are on the crystal's structure and ground state.", "The crystal's relaxation moved far from the starting structure.", "The magnetic order is undecided, since the lowest states are too close to rank with confidence. DFT often gives a metal weak moments that the real one lacks, so this one's may not be real."]}, "run_times": {"this_property": ["r²SCAN single point with band energies, 14 runs (16 atoms, 392 k-points, spin-polarised): from 31 s (bands at 55 k-points) to 1.9 min (bands at 320 k-points) on 16 vCPUs (AMD EPYC), summing to 15 min.", "BoltzTraP2, band interpolation and Boltzmann transport, 5 runs (16 atoms, 30 bands): from 10 s (264 irreducible k-points) to 24 s (1,518 irreducible k-points) on 4 vCPUs (Intel Xeon), summing to 69 s.", "Together these used 4.0 vCPU-hours."]}}